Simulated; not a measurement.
{"material": "I4/mmm Ca₄As₂O(001) on F-43m HfPdSn(100)", "family": "junctions of semiconductors and insulators", "design": {"substrate": "HfPdSn", "film": "Ca4As2O", "fit": 1}, "method": "One abrupt interface between two stoichiometric slabs in vacuum, at 0 K, with the film strained to the substrate. Indices are on the axes of each space group's standard setting. Each crystal was relaxed beforehand in r²SCAN+rVV10 in VASP. The learned potential PET-MAD ranked its faces and endings, and with D3 chose the arrangement, and but for magnetic metals and some other magnets set the film's thinning and inner displacements and each slab's far face, which DFT holds as they are. r²SCAN+rVV10 in our DFT code (PAW, 480 eV, dipole correction) relaxed up to 6 Å on each side of the interface, and the same atoms of each slab alone, for up to three pairs of endings. The values are those of the pair with the highest work of separation less the cost of its two cuts, which is the potential's less what the bare slabs gain in DFT. Band edges are those of the unstrained bulk crystals in HSE06, plus any spin–orbit shift from r²SCAN in VASP, lined up by the atoms' potentials in each slab's middle, and followed to the interface along any field there.", "check_against_measurements": {"summary": "The valence offsets were compared with published measurements on 103 pairs, whatever face was measured, and the conduction offsets on 40, many of them derived from measured gaps. They were 0.91 and 0.93 eV off (root mean square). Half of the valence offsets were within 0.38 eV, but 19 missed by over 1 eV, and the worst by 3.9 eV. Sorted afterwards, those with a face that is said to be made neutral by a partly filled plane, or with a warning of a field, did no better than predicting no change, and those with a gap of over 6 eV were about 1.2 eV off. The work and the dipole are unchecked. About a fifth of the library was added after this comparison: most of its magnets, ordered alloys and semimetals, every crystal of over 24 atoms, and those with Pr, Nd or a noble gas.", "properties": {"valence offset": {"bar": "missed, with a mean error in a change of 0.92 eV, against a bar of 0.35 and 1.76 for predicting no change", "least_change_taken_as_resolved": "0.95 eV"}, "conduction offset": {"bar": "missed, with a mean error in a change of 0.70 eV, against a bar of 0.35 and 1.42 for predicting no change", "least_change_taken_as_resolved": "0.95 eV"}}}, "known_limit": "Our DFT code often warns that a k-mesh, which is shifted off Γ, lacks the crystal's symmetry. For 107 bulk crystals with that warning, the HSE06 gaps were within 0.1 eV of VASP's. Its effect on the slabs is untested.", "warnings": ["Nothing tests how far the two crystals would react in time, or whether this interface could be grown. Other faces, endings or oxygen contents can give very different values."], "caution": "Some of these results are doubtful; see the notes after them.", "substrate": {"formula": "HfPdSn", "space_group": "F-43m", "lattice_lengths_A": [6.301, 6.301, 6.301], "face": "(100)", "cells_in_the_ending": 2, "outer_planes_before_relaxing": "Pd, Hf₂Sn₂ at 1.6 Å", "on_the_relaxed_bare_face": "each element's outermost atom lies at a depth of 0.0 Å for Pd, 1.2 Å for Sn and 1.4 Å for Hf", "hse06_gap_eV": 0.58, "r2scan_rvv10_gap_without_spin_orbit_coupling_eV": 0.48, "spin_orbit_coupling_included": true, "bare_ionisation_energy_eV": 4.41, "bare_electron_affinity_eV": 3.83}, "film": {"formula": "Ca4As2O", "space_group": "I4/mmm", "lattice_lengths_A": [4.53, 4.53, 15.358], "face": "(001)", "cells_in_the_ending": 1, "outer_planes_before_relaxing": "Ca, As at 0.5 Å, Ca₂O at 2.6 Å", "on_the_relaxed_bare_face": "each element's outermost atom lies at a depth of 0.0 Å for Ca, 0.4 Å for As and 2.5 Å for O", "note": "The lattice lengths are the unstrained crystal's, and the bare levels the strained film's.", "hse06_gap_eV": 1.86, "r2scan_rvv10_gap_without_spin_orbit_coupling_eV": 1.55, "spin_orbit_coupling_included": true, "bare_ionisation_energy_eV": 3.75, "bare_electron_affinity_eV": 1.89}, "fit": "2 cells of Ca₄As₂O(001) on 2 of HfPdSn(100), with [110] along [001], in 39.7 Å² and 84 atoms; the film is strained by −1.7% and −1.7% in the plane and +0.9% along its normal", "values": {"valence_offset_eV": -1.39, "conduction_offset_eV": -0.11, "work_of_separation_J_per_m2": 1.76, "shortest_distance_across_A": 2.78, "interface_dipole_eV": -2.05, "alignment": "between types I and II, as the two conduction edges are nearly level"}, "standard_errors": {}, "definitions": {"valence_offset_eV": "The film's valence edge less the substrate's.", "conduction_offset_eV": "The film's conduction edge less the substrate's.", "work_of_separation_J_per_m2": "The energy to part the interface into two relaxed slabs, with the film still strained.", "shortest_distance_across_A": "The shortest distance between an atom of the substrate and one of the film.", "interface_dipole_eV": "How far joining raises the film's levels against the substrate's, from where a common vacuum level puts them."}, "search": ["the learned potential PET-MAD, with D3's dispersion, relaxed 32 placings, and has a work of separation of 2.02 J/m² for this one", "HfPdSn(100) is made neutral by a partly filled outer plane, and ends, before relaxing and in 2 cells of its face, in Pd, Hf₂Sn₂ at 1.6 Å", "Ca₄As₂O ends, before relaxing and in one cell of its face, in Ca, As at 0.5 Å, Ca₂O at 2.6 Å"], "other_endings": [], "bonding": "shortest distance across 2.78 Å (As–Pd, the film's atom first); contacts within 1.17 times their covalent radii and 0.7 Å of both atoms' shortest: As–Pd 5.0 per nm² at 2.78–2.79 Å, Ca–Pd 5.0 per nm² at 2.86 Å, Ca–Sn 5.0 per nm² at 2.97 Å, As–Hf 5.0 per nm² at 3.05 Å", "structure": {"cell_A": [[4.456, 4.456, 0.0], [-4.456, 4.456, 0.0], [0.0, 0.0, 57.6]], "symbols": "Pd Hf Sn Hf Sn Pd Pd Hf Sn Hf Sn Pd Pd Hf Sn Hf Sn Pd Pd Hf Sn Hf Sn Pd Pd Hf Sn Hf Sn Pd Pd Hf Sn Hf Sn Pd Pd Hf Sn Hf Sn Pd Ca As Ca Ca O As Ca Ca As Ca Ca O As Ca Ca As Ca Ca O As Ca Ca As Ca Ca O As Ca Ca As Ca Ca O As Ca Ca As Ca Ca O As Ca", "substrate_atoms": 42, "positions_from_the_learned_potential_A": [[-2.22, 4.45, 7.04], [4.44, 4.46, 8.41], [2.23, 6.5, 8.19], [0.01, 4.46, 8.41], [2.23, 2.4, 8.18], [0.0, 6.68, 9.93], [0.0, 2.23, 9.93], [2.23, 2.23, 11.47], [-0.0, 4.46, 11.49], [2.23, 6.68, 11.47], [-4.45, 4.46, 11.49], [-2.23, 4.46, 13.05], [2.23, 4.46, 13.05], [0.0, 0.0, 14.63], [-2.23, 2.23, 14.63], [0.0, 4.46, 14.63], [2.23, 2.23, 14.63], [0.0, 6.68, 16.2], [0.0, 2.23, 16.2], [2.23, 2.23, 17.78], [-0.0, 4.46, 17.78], [2.23, 6.68, 17.78], [4.46, 4.46, 17.78], [-2.23, 4.46, 19.35], [2.23, 4.46, 19.35], [0.0, 0.0, 20.93], [-2.23, 2.23, 20.93], [0.0, 4.46, 20.93], [2.23, 2.23, 20.93], [-0.0, 6.68, 22.5], [-0.0, 2.23, 22.5], [-2.23, 6.68, 24.06], [-0.0, 4.46, 24.09], [2.23, 6.68, 24.06], [-0.0, 8.91, 24.09], [-2.23, 4.46, 25.64], [2.23, 4.46, 25.64], [-0.0, 8.78, 27.37], [2.21, 6.68, 27.12], [-0.0, 4.58, 27.37], [-2.21, 6.68, 27.12], [-0.0, 2.23, 28.69], [2.23, 6.68, 50.56], [0.0, 8.9, 50.14], [2.23, 4.45, 48.01], [0.0, 2.22, 48.01], [2.23, 6.68, 48.06], [0.0, 8.9, 45.89], [2.23, 6.68, 45.36], [0.0, 8.9, 42.93], [2.23, 6.68, 42.4], [0.0, 2.22, 40.27], [2.23, 4.45, 40.27], [0.0, 8.9, 40.27], [2.23, 6.68, 38.14], [0.0, 8.9, 37.6], [2.23, 6.68, 35.18], [0.0, 8.9, 34.65], [2.23, 4.45, 32.57], [0.0, 2.22, 32.43], [2.21, 6.68, 32.52], [-0.0, 0.03, 30.33], [1.96, 6.68, 30.08], [-2.23, 6.68, 50.56], [0.0, 4.45, 50.14], [-2.23, 4.45, 48.01], [0.0, 6.68, 48.01], [-2.23, 6.68, 48.06], [0.0, 4.45, 45.89], [-2.22, 6.68, 45.36], [0.0, 4.45, 42.93], [-2.22, 6.68, 42.4], [0.0, 6.68, 40.27], [-2.22, 4.45, 40.27], [0.0, 4.45, 40.27], [-2.22, 6.68, 38.14], [0.0, 4.45, 37.6], [-2.22, 6.68, 35.18], [0.0, 4.45, 34.65], [-2.23, 4.45, 32.57], [0.0, 6.68, 32.69], [-2.21, 6.68, 32.52], [0.0, 4.41, 30.33], [-1.96, 6.68, 30.08]], "relaxed_positions_A": [[-2.22, 4.45, 7.04], [4.44, 4.46, 8.41], [2.23, 6.5, 8.19], [0.01, 4.46, 8.41], [2.23, 2.4, 8.18], [0.0, 6.68, 9.93], [0.0, 2.23, 9.93], [2.23, 2.23, 11.47], [-0.0, 4.46, 11.49], [2.23, 6.68, 11.47], [-4.45, 4.46, 11.49], [-2.23, 4.46, 13.05], [2.23, 4.46, 13.05], [0.0, 0.0, 14.63], [-2.23, 2.23, 14.63], [0.0, 4.46, 14.63], [2.23, 2.23, 14.63], [0.0, 6.68, 16.2], [0.0, 2.23, 16.2], [2.23, 2.23, 17.78], [0.0, 4.46, 17.78], [2.23, 6.68, 17.78], [4.46, 4.46, 17.78], [-2.23, 4.46, 19.35], [2.23, 4.46, 19.35], [0.0, 0.0, 20.93], [-2.23, 2.23, 20.93], [0.0, 4.46, 20.93], [2.23, 2.23, 20.93], [0.0, 6.68, 22.5], [0.0, 2.23, 22.5], [-2.23, 6.68, 24.06], [0.0, 4.46, 24.1], [2.23, 6.68, 24.06], [-0.0, 8.91, 24.1], [-2.23, 4.45, 25.64], [2.23, 4.45, 25.64], [-0.0, 8.82, 27.35], [2.18, 6.68, 27.14], [-0.0, 4.55, 27.35], [-2.18, 6.68, 27.14], [-0.0, 2.23, 28.68], [2.23, 6.69, 50.62], [-0.0, 8.91, 50.21], [2.23, 4.45, 48.07], [-0.0, 2.22, 48.07], [2.23, 6.68, 48.12], [0.0, 8.91, 45.95], [2.23, 6.68, 45.42], [0.0, 8.91, 42.99], [2.23, 6.68, 42.46], [-0.0, 2.22, 40.33], [2.23, 4.45, 40.33], [0.0, 8.91, 40.33], [2.23, 6.68, 38.2], [0.0, 8.91, 37.67], [2.23, 6.68, 35.24], [0.0, 8.91, 34.71], [2.23, 4.45, 32.61], [0.0, 2.23, 32.47], [2.22, 6.68, 32.62], [0.0, 0.03, 30.4], [1.98, 6.68, 30.11], [-2.23, 6.69, 50.62], [-0.0, 4.45, 50.21], [-2.23, 4.45, 48.07], [-0.0, 6.68, 48.07], [-2.23, 6.68, 48.12], [0.0, 4.45, 45.95], [-2.23, 6.68, 45.42], [0.0, 4.45, 42.99], [-2.23, 6.68, 42.46], [-0.0, 6.68, 40.33], [-2.23, 4.45, 40.33], [0.0, 4.45, 40.33], [-2.23, 6.68, 38.2], [0.0, 4.45, 37.67], [-2.23, 6.68, 35.24], [0.0, 4.45, 34.71], [-2.23, 4.45, 32.61], [0.0, 6.68, 32.71], [-2.22, 6.68, 32.62], [0.0, 4.42, 30.4], [-1.98, 6.68, 30.11]], "largest_force_eV_per_A": 0.021}, "notes_on_the_results": {"warnings": ["Alone, the slab of HfPdSn has states deep in its gap, as a face that isn't fully reconstructed does. Its bare levels, the dipole and the work may therefore be far from a real surface's, and so may the line-up where the crystals hardly bond.", "The joined cell has next to no gap in r²SCAN, so the offsets depend on how the states there are filled."]}, "run_times": ["structure search with the learned potential PET-MAD and D3 (84 atoms): 117 s on 16 vCPUs (AMD EPYC).", "r²SCAN+rVV10 potentials and edges of a bulk crystal in our DFT code, 2 runs (3 to 7 atoms): 5 to 12 s each on 16 vCPUs (AMD EPYC, Intel Xeon).", "HSE06 band edges of a bulk crystal in our DFT code, 2 runs (3 to 7 atoms): 8 to 9 s each on 16 vCPUs (AMD EPYC).", "r²SCAN+rVV10 relaxation of a slab in our DFT code, 3 runs (42 to 84 atoms): 56 to 571 s each on 16 vCPUs (AMD EPYC).", "r²SCAN+rVV10 single point of a slab in our DFT code, 3 runs (42 to 84 atoms): 42 to 750 s each on 16 vCPUs (AMD EPYC)."]}